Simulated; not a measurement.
{"formula": "Sr2AuO2Cl", "space_group": "R-3m", "property": "band gap", "method": {"name": "HSE06, without phonons or spin–orbit coupling, but for the values that name the coupling", "program": "dft", "known_error": "In our tests on 150 semiconductors to which it gave 1 to 4 eV, HSE06 missed the measured gap by 0.3 eV on average, and was up to about 1 eV too narrow in ionic ones."}, "notes": ["The change that spin–orbit coupling makes to the gap is from HSE06 made self-consistent with it.", "In our tests on 16 gaps under 4 eV, HSE06 with the coupling was 0.2 eV narrower than measured on average, and it can be 1 eV narrower in an ionic crystal.", "Coordinates of k are in the reciprocal axes of the conventional cell."], "values": {"band_gap_eV": 3.9, "gap_type": "direct", "valence_top_at": "zone-boundary point k = (0.5, 0, 0.5)", "conduction_bottom_at": "zone-boundary point k = (0.5, 0, 0.5)", "least_direct_gap_eV": 3.9, "band_gap_with_spin_orbit_eV": 3.73, "least_direct_gap_with_spin_orbit_eV": 3.73}, "structure": {"cell": {"a": 4.043, "c": 28.173}, "sites": [["Sr", "6c", 0, 0, 0.2417], ["Au", "3a", 0, 0, 0], ["O", "6c", 0, 0, 0.0712], ["Cl", "3b", 0, 0, 0.5]], "relaxed_in": "r²SCAN", "starting_structure": "a guess, made by putting other elements into another crystal's structure, and relaxing or resizing it with learned potentials"}, "ground_state": {"method": "r²SCAN", "program": "dft", "energy_above_hull_meV_per_atom": 0, "band_gap_eV": 2.97, "band_gap_with_spin_orbit_eV": 2.81, "magnetic_order": "none"}, "run_times": {"this_property": ["HSE06 single point with band energies (6 atoms, 100 k-points, bands at 2 k-points): 25 s on 16 vCPUs (Intel Xeon).", "HSE06 single point (6 atoms, 32 k-points): 7 s on 16 vCPUs (Intel Xeon).", "HSE06+SOC single point (6 atoms, 32 k-points): 27 s on 16 vCPUs (Intel Xeon).", "Together these used 16 vCPU-minutes."]}}